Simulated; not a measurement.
{"formula": "Rb3AsO3", "space_group": "P2_13", "property": "Bader charges", "method": {"name": "r²SCAN, with Bader's analysis of the density", "program": "our DFT code", "known_error": "In our tests on over 100 crystals, our DFT code's and VASP's mean charges of an element differed by 0.01 e in the median, and by about 0.3 e at most, in perchlorates, where our DFT code's match a calculation with all the electrons."}, "notes": ["A Bader charge is not an oxidation state: in a salt it's usually smaller, and in an alloy it also counts how the atoms share the space.", "Our own script averages the atoms' charges, and gives any maximum of the density on a bond between two like atoms of a non-metal or metalloid to those atoms.", "The remaining notes are on the crystal's structure and ground state.", "The gap in r²SCAN is typically 20 to 30% too narrow, by our tests."], "structure": {"cell": {"a": 8.549}, "sites": [["Rb", "4a", 0.0231, 0.0231, 0.0231], ["Rb", "4a", 0.2759, 0.2759, 0.2759], ["Rb", "4a", 0.7811, 0.7811, 0.7811], ["As", "4a", 0.5022, 0.5022, 0.5022], ["O", "12b", 0.0053, 0.2, 0.4561]], "relaxed_in": "r²SCAN", "starting_structure": "a guess, made by putting other elements into another crystal's structure, and relaxing or resizing it with learned potentials"}, "values": {"mean_charges_e": {"Rb": 0.83, "As": 1.55, "O": -1.35}, "mean_basin_volumes_Å3": {"Rb": 26.7, "As": 23.0, "O": 17.7}}, "ground_state": {"method": "r²SCAN", "program": "our DFT code", "energy_above_hull_meV_per_atom": 0, "magnetic_order": "none"}, "run_times": {"this_property": ["Our DFT code, r²SCAN single point with Bader charges (28 atoms, 54 k-points): 51 s on 4 vCPUs (Intel Xeon)."]}}